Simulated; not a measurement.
{"formula": "YAgAl4Ge2", "space_group": "R-3m", "property": "orbital make-up of the electronic states", "method": {"name": "r²SCAN, with Löwdin's projections of the states", "program": "our DFT code", "known_error": "In our tests on 61 crystals, our DFT code and VASP agreed within 0.05 eV on a centre and 1 point on a share nine times in ten, but another choice of orbitals often changes a share by 10 to 60% of itself, and typically moves a centre by 0.1 eV, or by 0.3 for an early metal's d and 0.7 for a metal's p."}, "notes": ["Our DFT code projects the states on free atoms' orbitals, made orthogonal by Löwdin's method, and our own script averages over energy, so counts and shares are approximate.", "A shell's centre is the mean energy of the middle 80% of its filled states, over all its element's atoms, and its marks are the means around their 10% and 90% points. Its count includes its share of the bonds, so a formally empty shell has one too.", "Energies are from the Fermi level, and states are counted down to −12 eV, or −17 for Y 4d, Al 3p, Ge 4s and Ge 4p. A shell may have gaps between its marks, so its centre is a mean and needn't be a level. Weight in a distant band can pull a mark far out, and the centre too.", "Densities of states are of both spins, and are converged to about 5%, except beside narrow peaks and in dips. Those at the Fermi level are averaged over about 0.1 eV, so beside a steep edge they take in its tail.", "The rest of the states lies in shells that aren't named, such as most elements' outer s, or in no orbital, as between the atoms. Most metals' empty p shells aren't projected on, so their neighbours' counts and shares take in part of that weight.", "The d shell of Y is wide enough to take in part of the neighbours' states, so its weight in the filled states and at the Fermi level can be too high."], "values": {"filled_shells": {"Y 4d": {"electrons_per_atom": 2.0, "centre_eV": -3.08, "lower_mark_eV": -8.1, "upper_mark_eV": -0.6}, "Ag 4d": {"electrons_per_atom": 9.6, "centre_eV": -7.06, "lower_mark_eV": -7.7, "upper_mark_eV": -6.0}, "Al 3p": {"electrons_per_atom": 2.1, "centre_eV": -4.35, "lower_mark_eV": -9.5, "upper_mark_eV": -1.2}, "Ge 4s": {"electrons_per_atom": 1.3, "centre_eV": -9.53, "lower_mark_eV": -11.1, "upper_mark_eV": -5.2}, "Ge 4p": {"electrons_per_atom": 3.2, "centre_eV": -3.51, "lower_mark_eV": -6.4, "upper_mark_eV": -1.4}}, "states_at_the_fermi_level_per_eV_per_atom": 0.18, "mean_states_per_eV_per_atom_in_ranges_from_the_fermi_level": {"−1.5 to 0 eV": 0.23, "−0.3 to 0 eV": 0.18, "0 to 0.3 eV": 0.2, "0 to 1.5 eV": 0.42}, "shares_at_the_fermi_level_percent": {"Y 4d": 32, "Al 3p": 30, "Ge 4p": 16, "Ge 4s": 2, "Ag 4d": 1, "the rest": 20}, "states_at_the_fermi_level_per_eV_per_atom_of_its_element": {"Y 4d": 0.46, "Ag 4d": 0.019, "Al 3p": 0.11, "Ge 4s": 0.013, "Ge 4p": 0.11}}, "structure": {"cell": {"a": 4.21, "c": 31.04}, "sites": [["Y", "3a", 0, 0, 0], ["Ag", "3b", 0, 0, 0.5], ["Al", "6c", 0, 0, 0.1928], ["Al", "6c", 0, 0, 0.4166], ["Ge", "6c", 0, 0, 0.2776]], "relaxed_in": "r²SCAN", "starting_structure": "a guess, made by putting other elements into another crystal's structure, and relaxing or resizing it with learned potentials"}, "ground_state": {"method": "r²SCAN", "program": "our DFT code", "energy_above_hull_meV_per_atom": 0, "magnetic_order": "none"}, "notes_on_the_results": {"notes": ["Within 1.5 eV of the Fermi level the density of states, per eV and atom and averaged over about 0.1 eV, is highest (0.64) at +1.15 eV. Within 1.5 eV of the Fermi level it is lowest (0.16) at −0.65 eV."]}, "run_times": {"this_property": ["Our DFT code, r²SCAN single point with density of states (8 atoms, 10×10×10 k-mesh, 18×18×18 k-mesh for the density of states): 31 s on 16 vCPUs (AMD EPYC)."]}}